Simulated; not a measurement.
{"formula": "Sr2MgReN4", "space_group": "P2_1/m", "property": "Bader charges", "method": {"name": "r²SCAN, with Bader's analysis of the density", "program": "our DFT code", "known_error": "In our tests on over 100 crystals, our DFT code's and VASP's mean charges of an element differed by 0.01 e in the median, and by about 0.3 e at most, in perchlorates, where our DFT code's match a calculation with all the electrons."}, "notes": ["Sites are numbered by element in the order of the structure's list, and are given only where an element's atoms differ by 0.05 e or more.", "A Bader charge is not an oxidation state: in a salt it's usually smaller, and in an alloy it also counts how the atoms share the space.", "Our own script averages the atoms' charges, and gives any maximum of the density on a bond between two like atoms of a non-metal or metalloid to those atoms.", "Electrons between the atoms, as in an electride, count as an atom's unless the density has a maximum there.", "The values leave out spin–orbit coupling.", "The remaining notes are on the crystal's structure and ground state.", "r²SCAN can give a metal moments that are too large, or that the real one lacks, and can choose the wrong order."], "caution": "The crystal's structure or ground state is in some doubt; see the notes after the results.", "structure": {"cell": {"a": 6.227, "b": 5.959, "c": 6.824, "beta": 105.75}, "sites": [["Sr", "2e", 0.2237, 0.25, 0.4299], ["Sr", "2e", 0.2423, 0.25, 0.9361], ["Mg", "2e", 0.6949, 0.25, 0.3009], ["Re", "2e", 0.7172, 0.25, 0.8025], ["N", "2e", 0.8769, 0.25, 0.0779], ["N", "2e", 0.8851, 0.25, 0.6104], ["N", "4f", 0.4686, 0.5047, 0.2459]], "relaxed_in": "r²SCAN", "starting_structure": "a guess, made by putting other elements into another crystal's structure, and relaxing or resizing it with learned potentials"}, "values": {"mean_charges_e": {"Sr": 1.47, "Mg": 1.68, "Re": 2.0, "N": -1.66}, "charges_of_unlike_sites_e": {"N1": -1.66, "N2": -1.7, "N3": -1.63}, "mean_basin_volumes_Å3": {"Sr": 17.1, "Mg": 5.4, "Re": 13.1, "N": 17.3}}, "ground_state": {"method": "r²SCAN", "program": "our DFT code", "energy_above_hull_meV_per_atom": 5, "magnetic_order": "antiferromagnetic"}, "notes_on_the_results": {"notes": ["The remaining notes are on the crystal's structure and ground state.", "The ground state's bands, in r²SCAN, touch or overlap only slightly, and that functional can close a real gap."]}, "run_times": {"this_property": ["Our DFT code, r²SCAN single point with Bader charges (32 atoms, 240 k-points, spin-polarised): 3.1 min on 16 vCPUs (Intel Xeon)."]}}